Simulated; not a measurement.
{"formula": "GaSb3(PO4)6", "space_group": "R3", "property": "effective masses", "method": {"name": "r²SCAN without spin–orbit coupling or phonons, as the bare bands' conductivity masses, averaged over each edge's carriers at 300 K", "program": "The DFT code and BoltzTraP2 26.3.1", "known_error": "We have no test on bands as narrow as its holes', whose masses depend strongly on the functional, and whose real carriers often hop as small polarons, while in our tests the electrons' masses of 12 semiconductors were 8% off HSE06's."}, "notes": ["A carrier's mass is the harmonic mean over directions.", "The distance to the next band is the least at one k-point, among the states within 0.1 eV of the edge.", "Coordinates of k are in the reciprocal axes of the conventional cell.", "The remaining notes are on the crystal's structure and ground state.", "The gap in r²SCAN is typically 20 to 30% too narrow, by our tests."], "values": {"electron_mass_mₑ": 0.74, "electron_masses_by_direction_mₑ": {"in the ab plane": 0.78, "along c": 0.68}, "electron_density_of_states_mass_mₑ": 0.72, "effective_density_of_conduction_states_at_300_K_per_cm3": 1.5e+19, "conduction_bottom_at": "Γ", "distance_to_the_next_conduction_band_eV": 0.71, "hole_mass_mₑ": 8.5, "hole_masses_by_direction_mₑ": {"in the ab plane": 18, "along c": 4.2}, "hole_density_of_states_mass_mₑ": 11, "effective_density_of_valence_states_at_300_K_per_cm3": 9.2e+20, "valence_top_at": "near k = (0, 0, 0.6)", "distance_to_the_next_valence_band_eV": 0.0}, "structure": {"cell": {"a": 8.265, "c": 22.303}, "sites": [["Ga", "3a", 0, 0, 0.0005], ["Sb", "3a", 0, 0, 0.21], ["Sb", "3a", 0, 0, 0.5082], ["Sb", "3a", 0, 0, 0.7161], ["P", "9b", 0.0043, 0.7096, 0.6086], ["P", "9b", 0.0499, 0.3808, 0.7745], ["O", "9b", 0.007, 0.1975, 0.0504], ["O", "9b", 0.0347, 0.8322, 0.9491], ["O", "9b", 0.0833, 0.8608, 0.5587], ["O", "9b", 0.0885, 0.8651, 0.2596], ["O", "9b", 0.1468, 0.6846, 0.334], ["O", "9b", 0.1658, 0.467, 0.4371], ["O", "9b", 0.1926, 0.4424, 0.8269], ["O", "9b", 0.1952, 0.4452, 0.1244]], "relaxed_in": "r²SCAN", "starting_structure": "a guess, made by putting other elements into another crystal's structure, and relaxing or resizing it with learned potentials"}, "ground_state": {"method": "r²SCAN", "program": "dft", "energy_above_hull_meV_per_atom": 0, "magnetic_order": "none"}, "run_times": {"this_property": ["r²SCAN single point with band energies, 5 runs (34 atoms, 25 k-points): from 17 s (bands at 23 k-points) to 4.2 min (bands at 320 k-points) on 16 vCPUs, summing to 8.4 min.", "r²SCAN single point with band energies, 2 runs (34 atoms, 25 k-points): 23 s (bands at 1 k-point) and 25 s (bands at 3 k-points) on 4 vCPUs (AMD EPYC).", "BoltzTraP2, band interpolation and Boltzmann transport (34 atoms, 8 bands, 358 irreducible k-points): 14 s on 4 vCPUs (AMD EPYC).", "Together these used 2.3 vCPU-hours."]}}